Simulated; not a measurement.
{"formula": "Sc8CoGa3", "space_group": "P6_3mc", "property": "magnetic ground state among collinear orders", "method": {"name": "r²SCAN", "program": "dft", "known_error": "On metals of V to Ni other than oxides and halides in our tests, it told rightly whether a magnet has a net moment or is an antiferromagnet in 82 of 96, made strong magnets' net moments 14% too large on average, and gave moments to 13 of 22 that have no magnetic order. Its competing phases and elements may have used any of our builds. Put on one zero, their energies agreed within 0.13 meV per atom in nine of ten, but about one magnetic run in fifty ended in another state."}, "caution": "Some of these results are doubtful; see the notes after them.", "values": {"magnetic_order": "none", "kind_of_order_is_decided_in_this_method": true, "net_moment_μB_per_formula_unit": 0.0}, "structure": {"cell": {"a": 9.343, "c": 6.354}, "sites": [["Sc", "2a", 0, 0, 0], ["Sc", "2b", "1/3", "2/3", 0.1066], ["Sc", "6c", 0.1742, 0.8258, 0.7757], ["Sc", "6c", 0.4674, 0.5326, 0.4841], ["Co", "2b", "1/3", "2/3", 0.7155], ["Ga", "6c", 0.1638, 0.8362, 0.2382]], "relaxed_in": "r²SCAN", "starting_structure": "a guess, made by putting other elements into another crystal's structure, and relaxing or resizing it with learned potentials"}, "ground_state": {"method": "r²SCAN", "program": "dft", "energy_above_hull_meV_per_atom": 0}, "notes_on_the_results": {"notes": ["No lower state came from starting with parallel or opposed spins.", "The ground state's bands, in r²SCAN, touch or overlap only slightly, and that functional can close a real gap."]}}